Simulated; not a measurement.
{"series": "Adsorption of the hydrides of Ge, As, Se and Br on hydroxylated monoclinic HfO₂(-111), with 2.3 terminal OH, 2.3 bridging OH and 2.3 H₂O per nm²", "what_changes": "the element", "about": "These values are gathered from the members' own records, and the series may have further members that aren't given here. A pair of members is compared in the methods that have both. The methods disagree on it if two put it in opposite orders, each by more than any stated margin, and it's otherwise too close to tell if one is within that margin. Signs are counted likewise. A percentage is null where the mean size is within the margin. Agreement between methods doesn't show that they're right.", "quantities": [{"quantity": "adsorption energy, in eV", "methods_and_checks": ["Plane-wave PAW DFT, with one adsorbate in a periodic slab's cell. A learned potential proposed the poses, r²SCAN+rVV10 relaxed the best, and the other functionals took its lowest structure, which they relaxed again on metals and left as it was elsewhere, so another form may be lower in them. Each value is for the lowest structure found in which the adsorbate stays whole, counted from the clean slab and the free adsorbate, and is negative for binding. A member that reacted in every start, or in effect in its lowest structure, is missing. Reactions weren't searched for and no barrier was calculated, so a member with no remark on a lower product may be only metastable too. Members can also differ in their cell, as each one's coverage shows, and unlike surfaces in their slab's thickness and in how fully they're ended."], "members": [{"member": "GeH4", "note": "0.8 per nm²; H partly bonded to the surface's Hf at 2.46 Å; its class is unchecked against measurements", "r²SCAN+rVV10": -0.38, "rev-vdW-DF2": -0.29, "RPBE-D3": -0.33, "HSE06-D3": -0.45, "ωB97M-V": -0.4}, {"member": "AsH3", "note": "0.8 per nm²; As bonded to the surface's Hf at 3.01 Å; its class is unchecked against measurements", "r²SCAN+rVV10": -0.55, "rev-vdW-DF2": -0.43, "RPBE-D3": -0.45, "HSE06-D3": -0.67, "ωB97M-V": -0.56}, {"member": "HBr", "note": "0.8 per nm²; Br bonded to the surface's Hf at 3.10 Å; the search also met a lower product of a reaction, at -1.70 eV in r²SCAN+rVV10; its class is unchecked against measurements", "r²SCAN+rVV10": -0.44, "rev-vdW-DF2": -0.34, "RPBE-D3": -0.29, "HSE06-D3": -0.46, "ωB97M-V": -0.43}], "agreement": {"margin": 0.05, "all methods": {"on_each_member's_sign": {"agree": 3, "disagree": 0}, "on_each_pair's_order": {"agree": 2, "disagree": 0, "too_close_to_tell": 1}}, "rev-vdW-DF2 against r²SCAN+rVV10": {"on_each_member's_sign": {"agree": 3, "disagree": 0}, "on_each_pair's_order": {"agree": 2, "disagree": 0, "too_close_to_tell": 1}, "mean_difference": 0.103, "mean_absolute_difference_as_percent_of_the_mean_size": 22.6, "mean_absolute_difference_in_changes_between_members_as_percent_of_their_mean_size": 17.6}, "RPBE-D3 against r²SCAN+rVV10": {"on_each_member's_sign": {"agree": 3, "disagree": 0}, "on_each_pair's_order": {"agree": 2, "disagree": 0, "too_close_to_tell": 1}, "mean_difference": 0.1, "mean_absolute_difference_as_percent_of_the_mean_size": 21.9, "mean_absolute_difference_in_changes_between_members_as_percent_of_their_mean_size": 58.8}, "HSE06-D3 against r²SCAN+rVV10": {"on_each_member's_sign": {"agree": 3, "disagree": 0}, "on_each_pair's_order": {"agree": 2, "disagree": 0, "too_close_to_tell": 1}, "mean_difference": -0.07, "mean_absolute_difference_as_percent_of_the_mean_size": 15.3, "mean_absolute_difference_in_changes_between_members_as_percent_of_their_mean_size": 58.8}, "ωB97M-V against r²SCAN+rVV10": {"on_each_member's_sign": {"agree": 3, "disagree": 0}, "on_each_pair's_order": {"agree": 2, "disagree": 0, "too_close_to_tell": 1}, "mean_difference": -0.00667, "mean_absolute_difference_as_percent_of_the_mean_size": 2.9, "mean_absolute_difference_in_changes_between_members_as_percent_of_their_mean_size": 17.6}}}]}